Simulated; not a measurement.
{"reaction": "Ru(EtCp)(dmpd) + Si(OH)(NH2)3 → Ru(OSi(NH2)3)(EtCp) + Hdmpd", "site": "Si(OH)(NH2)3 stands for a silanol on nitride. The surface is silicon nitride.", "what": "Exchange. It breaks Ru–C and H–O, and makes Ru–O and H–C.", "abbreviations": {"dmpd": "2,4-dimethylpentadienyl, C7H11", "Hdmpd": "2,4-dimethyl-1,3-pentadiene, C7H12", "EtCp": "ethylcyclopentadienyl, C7H9"}, "about": "In area-selective deposition, unwanted growth often starts at a few sites or flaws of the surface that should stay bare. This is one first reaction at such a site, of a precursor, a fragment of one, an inhibitor, a co-reactant or a by-product. The second reactant is a small molecule that stands for one site of a surface, and its other groups only cap the bonds that would go on into the solid. It's free in the gas, so it lacks the solid's stiffness, crowding and neighbouring sites, and a cap that bends round and binds can set a value or a trend. Each molecule is taken as a monomer, though some dimerise, as many of Al's do. The entropies and rates are those of two free molecules, so they don't give a chance of sticking to a surface. The reaction was listed by rule, so the same pair may react faster in another way, and its molecules may never have been made. A complex may be held by a cap, and needn't be the lowest. Formulas show which atoms were joined at the start, and no multiple bonds.", "method": {"program": "PySCF 2.15.1, in Gaussian basis sets with density fitting. Elements beyond Kr have scalar-relativistic core potentials, and lighter ones no relativity.", "search": "The learned potential OrbMol-v2 searched each molecule's shapes, conformers and spins. It sought the path from random guesses with the bonds half made, and by drawing the free molecules together, and followed each saddle down on both sides. Isomers of one complex are taken to interconvert freely.", "structures": "The lowest few forms of each molecule and the lowest path's saddles were relaxed in ωB97X-D3(BJ), in def2-TZVP with def2-SVP on C and H. So were that path's intermediates, and the reactants' complex and the deepest one where the potential binds them by over 34 kJ/mol, in one whole spin. That functional also gave the harmonic vibrations (by finite differences), the dipoles, the Mayer bond orders and the Hirshfeld charges, whose free atoms are spherical, spin-restricted Hartree–Fock ones.", "energies": "Single points on those structures in def2-TZVPD, with no counterpoise correction. ωB97M-V is the main method, and each molecule has the spin that is lowest in it. Open shells are unrestricted, and so is a singlet saddle, pair's complex or molecule with a partly filled d shell, where ωB97X-D3(BJ) finds that lower. Those states were tested for stability only in that functional, from which the others start. The d⁰ molecules of Cr, Ru and Os were tested too, unless a doubt says otherwise, but are taken as open shells only where all four functionals prefer that by 8 kJ/mol or more, since exact exchange favours it. Other singlet molecules are restricted and untested. r²SCAN has no exact exchange, and usually puts barriers too low. Spin–orbit coupling is left out, but for the levels of free O, OH and halogen atoms, which are from separate first-order PBE0 runs in our DFT code.", "thermal_terms": "Ideal gases at 1 bar, of rigid rotors with unscaled harmonic vibrations, each in one conformer. The entropy of modes under about 100 cm⁻¹ is damped by Grimme's formula. All the methods share these terms.", "rates": "Transition-state theory from the free reactants over each saddle, with Eckart's tunnelling. That is in series with their meeting, as hard spheres 5 Å across, and with the products' parting, by detailed balance with such a meeting (or for a single product, with its falling apart at kT/h). They're forward rates, in the limit of high pressure, with any complex in a steady state. An error of 10 kJ/mol changes one eightfold at 300 °C. The shared entropies' error can be tenfold too, and isn't in the spread."}, "known_errors": ["Against measurements on small molecules, ωB97M-V missed three of our five marks. Its reaction enthalpies are off by 7 kJ/mol on average (8%) in 27 cases with no transition metal, which passed, and by 20 (24%) in 14 with one, which missed. Its 16 rates of abstraction are off threefold on average, which passed. Its 12 other rates are off twentyfold, and their changes between like cases by 106%, which missed. The worst are its only two of transition metals: Ti(NMe2)4 with NH3 is ten million times too slow, for no known reason, and Fe(CO)4 with H2, which changes spin, 20,000 times too fast. Its 20 activation energies are off by 7 kJ/mol (42%), which missed. In that order CCSD(T), which lacks that Ti case, is off by 6%, 16%, elevenfold, eightfold and 21%. Four more cases have no calculated rate. Nearly all the rates are of silanes and germanes, and none is of Mo, W, Ru, Rh or Ir, nor of an exchange between centres, a silylation, an addition to an oxo or a transfer of O.", "In 47 random cases with a rate, most of them small, a separate search from other random starts gave one over ten times higher in 1 (2%), by 300,000 times, and over ten times lower in 2.", "DFT refines only the potential's lowest saddle for a stage, unless that fails. ", "No site's model was checked against a measurement on a surface. So a small difference between two sites may be chance."], "molecules": {"Ru(EtCp)(dmpd)": {"spin": "singlet", "reacting_bonds": ["Ru–C 2.13 Å, order 0.51; summed over that group's 5 donor atoms, 2.96"], "charges_e": ["Ru +0.34"], "dipole_D": 1.03, "symmetry_number": 1}, "Si(OH)(NH2)3": {"spin": "singlet", "reacting_bonds": ["H–O 0.96 Å, order 0.94"], "dipole_D": 1.44, "symmetry_number": 1}, "Ru(OSi(NH2)3)(EtCp)": {"spin": "singlet", "reacting_bonds": ["Ru–O 2.02 Å, order 0.55"], "charges_e": ["Ru +0.34"], "dipole_D": 2.64, "symmetry_number": 1}, "Hdmpd": {"spin": "singlet", "reacting_bonds": ["H–C 1.10 Å, order 0.96"], "dipole_D": 0.53, "symmetry_number": 1}}, "reaction_enthalpy_at_298_K_kJ_mol": {"ωB97M-V": 114.0, "PW6B95-D3(BJ)": 112.0, "PBE0-D3(BJ)": 122.0, "r²SCAN-D4": 116.9, "range": "10.0 kJ/mol, 9% of their mean size", "signs": "agree"}, "of_which_zero_point_kJ_mol": -2.7, "reaction_entropy_at_298_K_J_mol_K": 35.1, "ωB97M-V_reaction_free_energy_at_1_bar_kJ_mol": {"100 °C": 101.6, "200 °C": 99.5, "300 °C": 97.6, "400 °C": 95.9}, "paths": [{"whole_spin": "singlet", "tries": 224, "path": "The lowest found. A lower one may exist.", "stages": [{"saddle_between": "the reactants' complex and the products' complex, by descents on the potential, whose saddle is like this one", "imaginary_mode_cm-1": "1399i", "enthalpy_over_the_free_reactants_at_298_K_kJ_mol": {"ωB97M-V": 78.8, "PW6B95-D3(BJ)": 75.4, "PBE0-D3(BJ)": 68.7, "r²SCAN-D4": 51.6, "range": "27.2 kJ/mol, 40% of their mean size", "signs": "agree"}, "of_which_zero_point_kJ_mol": -10.1, "entropy_at_298_K_J_mol_K": -198.8, "parting": ["Ru–C 2.13 Å, order 0.51; summed over that group's 5 donor atoms, 1.90", "H–O 1.22 Å, order 0.38"], "forming": ["Ru–O 2.10 Å, order 0.30", "H–C 1.37 Å, order 0.57"], "charge_on_the_first_reactants_atoms_e": 0.13, "structure_Å": "Ru 0.00 0.00 0.00; C 0.73 -1.36 1.53; H 1.66 -1.92 1.38; H -0.13 -1.96 1.81; C 0.88 -0.01 1.94; C 2.25 0.58 2.18; H 2.47 0.56 3.26; H 2.32 1.62 1.84; H 3.03 -0.01 1.67; C -0.25 0.89 2.04; H 0.02 1.95 2.03; C -1.63 0.65 2.26; C -2.25 -0.59 2.54; H -3.30 -0.53 2.85; H -1.66 -1.35 3.06; C -2.54 1.84 2.09; H -2.88 2.19 3.08; H -3.44 1.56 1.51; H -2.05 2.68 1.57; C -2.85 1.75 -1.76; H -2.95 1.16 -2.68; H -3.67 2.48 -1.74; H -2.96 1.05 -0.91; C -1.48 2.44 -1.69; H -1.45 3.12 -0.82; H -1.35 3.08 -2.58; C -0.33 1.48 -1.59; C 0.92 1.70 -0.90; H 1.19 2.60 -0.36; C 1.75 0.54 -1.08; H 2.76 0.42 -0.71; C 1.02 -0.41 -1.87; H 1.36 -1.39 -2.20; C -0.25 0.18 -2.17; H -1.06 -0.33 -2.69; N -0.65 -3.28 -1.14; H -0.63 -4.23 -1.45; H 0.16 -3.03 -0.59; Si -2.14 -2.53 -0.72; N -3.27 -3.32 0.31; H -3.76 -4.14 -0.01; H -3.14 -3.32 1.31; N -2.98 -2.39 -2.21; H -2.49 -2.30 -3.08; H -3.93 -2.08 -2.26; O -1.75 -1.17 0.11; H -2.19 -0.99 1.23"}], "lowest_complexes_found": [{"what": "the reactants' complex", "enthalpy_over_the_free_reactants_at_298_K_kJ_mol": {"ωB97M-V": -37.5, "PW6B95-D3(BJ)": -38.9, "PBE0-D3(BJ)": -36.7, "r²SCAN-D4": -36.1, "range": "2.8 kJ/mol, 8% of their mean size", "signs": "agree"}, "entropy_at_298_K_J_mol_K": -189.6, "parting": ["Ru–C 2.14 Å, order 0.51; summed over that group's 5 donor atoms, 2.96", "H–O 0.97 Å, order 0.84"], "forming": ["Ru–O 3.62 Å, order 0.03", "H–C 2.41 Å, order 0.03"], "charge_on_the_first_reactants_atoms_e": 0.05}]}], "rates": {"°C": [100, 200, 300, 400], "log10_rate_constant_cm3_per_molecule_and_s": {"ωB97M-V": [-28.0, -25.6, -24.0, -22.9], "PW6B95-D3(BJ)": [-27.5, -25.2, -23.7, -22.6], "PBE0-D3(BJ)": [-26.6, -24.5, -23.1, -22.1], "r²SCAN-D4": [-24.5, -22.6, -21.5, -20.8], "range": [3.5, 3.0, 2.5, 2.1]}, "ωB97M-V_log10_chance_per_collision": [-18.4, -16.1, -14.5, -13.4], "ωB97M-V_limited_at_300_°C_by": "a saddle", "ωB97M-V_tunnelling_factor_at_the_highest_saddle": [1.0, 1.0, 1.0, 1.0]}, "doubts": ["Some of these results are doubtful; see the notes after them."], "notes_on_the_results": {"doubts": ["In the product the new group has bent back and binds the metal again (Ru–N 2.20 Å, order 0.39), which lowers its enthalpy and entropy. A surface may not allow that, unless it's by a neighbouring group of the site itself.", "On the potential the singlet saddle's descent towards the reactants stops in a strained form, about 34 kJ/mol over them. The way between the two wasn't sought, so the barrier may be higher."]}, "run_times": ["search over shapes, conformers and spins, with the learned potential OrbMol-v2, 2 runs (28 to 35 atoms): 272 to 311 s each on 16 vCPUs (AMD EPYC).", "ωB97X-D3(BJ) relaxations and vibrations, and single points in four functionals, in PySCF, 2 runs (28 to 35 atoms): 6,137 to 7,988 s each on 16 vCPUs (AMD EPYC, Intel Xeon).", "search over shapes, conformers and spins, with the learned potential OrbMol-v2, 2 runs (12 to 19 atoms): 25 to 59 s each on 4 vCPUs (AMD EPYC, Intel Xeon).", "ωB97X-D3(BJ) relaxations and vibrations, and single points in four functionals, in PySCF, 2 runs (12 to 19 atoms): 212 to 554 s each on 8 vCPUs (AMD EPYC).", "search for a reaction's path, with the learned potential OrbMol-v2 (47 atoms): 4,651 s on 16 vCPUs (AMD EPYC).", "ωB97X-D3(BJ) saddle search and vibrations, and single points in four functionals, in PySCF (47 atoms): 11,258 s on 32 vCPUs (AMD EPYC).", "ωB97X-D3(BJ) relaxation of a complex, its vibrations, and single points in four functionals, in PySCF (47 atoms): 19,704 s on 32 vCPUs (AMD EPYC).", "search for a reaction's path, with the learned potential OrbMol-v2 (47 atoms): 2,578 s on 32 vCPUs (AMD EPYC).", "search for forms with a further donor on the metal, with the learned potential OrbMol-v2 (28 atoms): 44 s on 8 vCPUs (Intel Xeon)."]}